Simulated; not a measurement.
{"property": "segregation of a dopant, solute or vacancy to a planar fault", "host": "ZnO", "host_structure": "wurtzite", "fault": "I2 stacking fault on (0 0 0 1)", "guest": "Sc on a site of Zn, at a charge of +1", "series": ["Guests on sites of Zn at the I2 stacking fault on (0 0 0 1) in wurtzite ZnO"], "definition": "A segregation energy is that of the cell with the guest at a site, less that with it at the reference, 12.7 Å from the fault's middle. A negative one means that the fault binds the guest. The cell has a uniform background of opposite charge, and no free carriers. The record is for this charge alone, which needn't be the stable one. The fault is polar: in r²SCAN an electron's potential energy steps by −0.168 eV across it, as the height rises towards the cation face. So a positive guest lies 0.168 eV higher anywhere above the fault, until free carriers screen the step. Its energies are shifted to count from the crystal on the other side, with the repeated cell's own field taken out. Every method takes r²SCAN's step, so they agree more than they otherwise would.", "method": "r²SCAN, with plane waves and PAW, in a fixed periodic cell of 240 sites, in which the faults lie 26 Å apart and the guest 11.2 Å from its images. The learned potential PET-MAD, which knows no charge, relaxed 24 starts, with the guest or its neighbours pushed off each site. r²SCAN relaxed every atom, from each ideal site, shaken and without symmetry. The plane waves faded out smoothly about a cutoff of 540 eV, with Gaussian smearing of 0.01 eV, and energies are taken to zero width. The k-mesh was 2×2×1, shifted off Γ. The DFT code's search for lower electronic states ran on each final structure, and included magnetic ones. HSE06 and PBEsol repeated the main sites as single points on r²SCAN's structures, at 510 and 510 eV. The structures were scaled by 0.999 for PBEsol, which brings the pure host to that functional's own volume. There is no spin–orbit coupling, and no vibration or temperature. Neighbours are listed out to 2.40 Å, or to 1.22 times the nearest one's distance if that is more.", "known_errors": "No segregation energy has been checked against a measurement. Wider or longer cells moved ten guests' energies by 0.003 eV (3%) on average, and at most by 0.019. A search with about three times the starts, and harder shakes, changed one of 32 cases drawn at random by over 0.01 eV: an interstitial H, by 0.08. None of those guests had a lone pair.", "segregation_energy_on_the_site_nearest_the_fault's_middle_eV": {"r2SCAN": 0.142, "HSE06": 0.14, "PBEsol": 0.139}, "agreement": "The methods agree on the sign. They span 0.003, or 2% of their mean size.", "lowest_site_near_the_fault": {"height_ang": -4.91, "segregation_energy_eV": {"r2SCAN": 0.003, "HSE06": -0.007, "PBEsol": 0.01}}, "sites": [{"height_ang": 0.32, "segregation_energy_eV": {"r2SCAN": 0.142, "HSE06": 0.14, "PBEsol": 0.139}, "r2SCAN": {"without_the_guest": {"stacking": "cubic", "neighbours_ang": "3 O at 1.972, 1 O at 1.982", "bader_charge_e": 1.28}, "neighbours_ang": "3 O at 1.988, 1 O at 1.993", "move_off_the_site_ang": 0.02, "bader_charge_e": 2.02, "gap_on_a_mesh_that_misses_the_band_edges_eV": 1.63}}, {"height_ang": -2.3, "segregation_energy_eV": {"r2SCAN": 0.023, "HSE06": 0.014, "PBEsol": 0.031}, "r2SCAN": {"without_the_guest": {"stacking": "cubic", "neighbours_ang": "3 O at 1.972, 1 O at 1.982", "bader_charge_e": 1.29}, "neighbours_ang": "3 O at 1.987, 1 O at 2.001", "move_off_the_site_ang": 0.06, "bader_charge_e": 2.02, "gap_on_a_mesh_that_misses_the_band_edges_eV": 1.67}}, {"height_ang": 2.93, "segregation_energy_eV": {"r2SCAN": 0.21}, "r2SCAN": {"without_the_guest": {"stacking": "hexagonal", "neighbours_ang": "3 O at 1.972, 1 O at 1.977", "bader_charge_e": 1.28}, "neighbours_ang": "4 O at 1.988", "move_off_the_site_ang": 0.01, "bader_charge_e": 2.02, "gap_on_a_mesh_that_misses_the_band_edges_eV": 1.61}}, {"height_ang": -4.91, "segregation_energy_eV": {"r2SCAN": 0.003, "HSE06": -0.007, "PBEsol": 0.01}, "r2SCAN": {"without_the_guest": {"stacking": "hexagonal", "neighbours_ang": "3 O at 1.971, 1 O at 1.977", "bader_charge_e": 1.29}, "neighbours_ang": "3 O at 1.988, 1 O at 1.996", "move_off_the_site_ang": 0.06, "bader_charge_e": 2.03, "gap_on_a_mesh_that_misses_the_band_edges_eV": 1.72}}, {"height_ang": 10.75, "segregation_energy_eV": {"r2SCAN": 0.168}, "r2SCAN": {"without_the_guest": {"stacking": "hexagonal", "neighbours_ang": "3 O at 1.971, 1 O at 1.977", "bader_charge_e": 1.29}, "neighbours_ang": "3 O at 1.988, 1 O at 1.995", "move_off_the_site_ang": 0.06, "bader_charge_e": 2.03, "gap_on_a_mesh_that_misses_the_band_edges_eV": 1.67}}, {"height_ang": -12.73, "role": "the reference", "stands_at_eV": 0.0, "r2SCAN": {"without_the_guest": {"stacking": "hexagonal", "neighbours_ang": "3 O at 1.971, 1 O at 1.977", "bader_charge_e": 1.29}, "neighbours_ang": "3 O at 1.988, 1 O at 1.995", "move_off_the_site_ang": 0.06, "bader_charge_e": 2.03, "gap_on_a_mesh_that_misses_the_band_edges_eV": 1.72}}], "clean_fault_r2SCAN": {"energy_mJ_per_m2": 68.4, "expansion_along_the_normal_ang": 0.025, "volume_for_each_site_ang3": 11.82}, "perfect_crystal_r2SCAN": {"space_group": "P6_3mc (186)", "unstrained_cell_to_which_the_indices_refer": {"a_ang": 3.236, "b_ang": 3.236, "c_ang": 5.212, "alpha": 90.0, "beta": 90.0, "gamma": 120.0}, "bulk_modulus_at_fixed_shape_and_sites_GPa": 150, "unstrained_gap_eV": 1.26}, "structures_r2SCAN": {"about": "The atoms are those nearest the guest, in Å from it, with z along the fault's normal.", "cell_ang": [[9.707, -5.604, 0.0], [0.0, 11.208, 0.0], [-1.618, -0.934, 26.083]], "at_a_height_of_0.32_ang": ["Sc 0.000 0.000 0.000", "O -1.632 -0.942 -0.635", "O 0.000 1.885 -0.634", "O 1.632 -0.942 -0.635", "O 0.000 0.000 1.993", "Zn -1.643 -0.948 -2.671", "Zn 0.000 1.897 -2.671", "Zn 1.643 -0.948 -2.671", "Zn 1.651 0.953 2.668", "Zn 0.000 -1.907 2.668", "Zn -1.650 0.953 2.668", "Zn 3.289 0.002 0.010", "Zn -1.643 -2.849 0.010", "Zn 1.643 -2.850 0.010", "Zn -3.289 0.002 0.010", "Zn -1.646 2.847 0.010", "Zn 1.647 2.848 0.010"], "at_the_reference": ["Sc 0.000 0.000 0.000", "O -1.644 -0.949 -0.592", "O 1.644 -0.949 -0.592", "O 0.000 1.898 -0.592", "O 0.000 0.000 1.995", "O 0.000 0.000 -3.113", "Zn 1.656 -0.955 -2.619", "Zn -1.656 -0.955 -2.619", "Zn 0.000 1.912 -2.619", "Zn 1.648 2.851 0.049", "Zn 3.293 0.002 0.049", "Zn -1.645 -2.852 0.049", "Zn 1.645 -2.852 0.049", "Zn -3.293 0.001 0.049", "Zn -1.647 2.851 0.049", "Zn -1.645 -0.949 2.692", "Zn 1.644 -0.949 2.693", "Zn 0.000 1.900 2.693"]}, "run_times": ["r²SCAN relaxation of the perfect crystal, in the DFT code (4 atoms): 13 s on 8 vCPUs (AMD EPYC).", "r²SCAN relaxation of a fault, with single points of it and of the perfect crystal, in the DFT code, 2 runs (20 to 36 atoms): 61 to 100 s each on 16 vCPUs (AMD EPYC).", "a search of a guest's sites and forms on the learned potential PET-MAD (240 atoms): 101 s on 16 vCPUs (Intel Xeon).", "r²SCAN runs of the wide cell without a guest, in the DFT code, 2 runs (240 atoms): 37 to 207 s each on 16 vCPUs (AMD EPYC, Intel Xeon).", "r²SCAN relaxation and single point of a guest at one site, in the DFT code, 6 runs (240 atoms): 458 to 720 s each on 16 vCPUs (AMD EPYC, Intel Xeon).", "HSE06 single points on r²SCAN's structures, in the DFT code (240 atoms): 4,258 s on 32 vCPUs (AMD EPYC 9755).", "PBEsol search for the perfect crystal's volume, in the DFT code (4 atoms): 4 s on 8 vCPUs (AMD EPYC).", "PBEsol single points on r²SCAN's structures, in the DFT code, 4 runs (240 atoms): 163 to 402 s each on 16 vCPUs (AMD EPYC, Intel Xeon)."]}